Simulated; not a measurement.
{"formula": "Ca6RhAu2", "space_group": "P-62m", "property": "Bader charges", "method": {"name": "r²SCAN, with Bader's analysis of the density", "program": "our DFT code", "known_error": "In our tests on over 100 crystals, our DFT code's and VASP's mean charges of an element differed by 0.01 e in the median, and by about 0.3 e at most, in perchlorates, where our DFT code's match a calculation with all the electrons."}, "notes": ["Sites are numbered by element in the order of the structure's list, and are given only where an element's atoms differ by 0.05 e or more.", "A Bader charge is not an oxidation state: in a salt it's usually smaller, and in an alloy it also counts how the atoms share the space.", "Our own script averages the atoms' charges, and gives any maximum of the density on a bond between two like atoms of a non-metal or metalloid to those atoms.", "Electrons between the atoms, as in an electride, count as an atom's unless the density has a maximum there.", "The values leave out spin–orbit coupling."], "structure": {"cell": {"a": 8.051, "c": 4.354}, "sites": [["Ca", "3f", 0.4063, 0, 0], ["Ca", "3g", 0.7529, 0, 0.5], ["Rh", "1a", 0, 0, 0], ["Au", "2d", "1/3", "2/3", 0.5]], "relaxed_in": "r²SCAN", "starting_structure": "a guess, made by putting other elements into another crystal's structure, and relaxing or resizing it with learned potentials"}, "values": {"mean_charges_e": {"Ca": 1.25, "Rh": -2.99, "Au": -2.25}, "charges_of_unlike_sites_e": {"Ca1": 1.3, "Ca2": 1.19}, "mean_basin_volumes_Å3": {"Ca": 16.5, "Rh": 50.1, "Au": 47.7}}, "ground_state": {"method": "r²SCAN", "program": "our DFT code", "energy_above_hull_meV_per_atom": 0, "magnetic_order": "none"}, "run_times": {"this_property": ["Our DFT code, r²SCAN single point with Bader charges (9 atoms, 432 k-points): 38 s on 4 vCPUs (AMD EPYC)."]}}